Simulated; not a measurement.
{"formula": "Cu13MnSn3S16", "space_group": "P-43n", "property": "magnetic ground state among collinear orders", "method": {"name": "r²SCAN", "program": "dft", "known_error": "On metals of V to Ni other than oxides and halides in our tests, it told rightly whether a magnet has a net moment or is an antiferromagnet in 82 of 96, made strong magnets' net moments 14% too large on average, and gave moments to 13 of 22 that have no magnetic order. Its competing phases and elements may have used any of our builds. Put on one zero, their energies agreed within 0.13 meV per atom in nine of ten, but about one magnetic run in fifty ended in another state."}, "notes": ["The moments are spins alone, and a site's is that within a sphere whose radius is about 0.4 of its atom's shortest bond.", "A label such as Cu2 counts that element's sites, in the structure's order.", "The values with spin–orbit coupling rest on a further run, with no atom moved and the spins started along c. All the others leave it out.", "Plain r²SCAN's moments in the antiferromagnetic metals that we tested were about right where the measured ones are large, but 1 to 2 μB too high where those are about 2 μB or less. Plain r²SCAN also gives moments, small or large, to many metals that have no magnetic order."], "caution": "Some of these results are doubtful; see the notes after them.", "structure": {"cell": {"a": 10.699}, "sites": [["Cu", "6c", 0.25, 0.5, 0], ["Cu", "8e", 0.2486, 0.2486, 0.2486], ["Cu", "12f", 0.2531, 0, 0], ["Mn", "2a", 0, 0, 0], ["Sn", "6d", 0.25, 0, 0.5], ["S", "8e", 0.1234, 0.1234, 0.1234], ["S", "24i", 0.1197, 0.1328, 0.6308]], "relaxed_in": "r²SCAN", "starting_structure": "a guess, made by putting other elements into another crystal's structure, and relaxing or resizing it with learned potentials"}, "values": {"magnetic_order": "antiferromagnetic", "kind_of_order_is_decided_in_this_method": true, "net_moment_μB_per_formula_unit": 0.0, "site_moments_μB": {"Cu2": [0.09, -0.09], "Cu3": [0.05, -0.05], "Mn": [3.34, -3.34], "S1": [0.05, -0.05]}, "with_spin_orbit": {"sizes_of_spin_moments_μB": {"Mn": 3.35}}, "without_it_on_the_same_k_points": {"sizes_of_spin_moments_μB": {"Mn": 3.35}}, "list_of_orders": [{"order": "the ground state's order (spins opposed in all of the Mn–Mn pairs at 9.27 Å)", "energy_meV_per_magnetic_atom": -58}, {"order": "spins opposed in half of the Mn–Mn pairs at 9.27 Å", "energy_meV_per_magnetic_atom": -33}, {"order": "parallel spins", "energy_meV_per_magnetic_atom": 0}]}, "ground_state": {"method": "r²SCAN", "program": "dft", "energy_above_hull_meV_per_atom": 0}, "notes_on_the_results": {"notes": ["By their coarse meshes of k-points, the list's energies can be several meV off.", "Spins are opposed in all of the Mn–Mn pairs at 9.27 Å and in none at 10.70 Å. The spins form alternating (100) layers, 5.3 Å apart. With its spins parallel, the net moment is 1.97 μB per formula unit, which counts the spin outside the spheres too.", "This is the lowest state found from seven collinear starts. The list's distances and energies, per Mn, are from rougher runs with fewer k-points, on the structure relaxed from parallel spins. With the two compared states relaxed and with the full k-points, this state lies 62 meV per Mn below parallel spins."]}}